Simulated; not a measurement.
{"formula": "Ti5Si2P2", "space_group": "Cmce", "property": "Bader charges", "method": {"name": "r²SCAN, with Bader's analysis of the density", "program": "our DFT code", "known_error": "In our tests on over 100 crystals, our DFT code's and VASP's mean charges of an element differed by 0.01 e in the median, and by about 0.3 e at most, in perchlorates, where our DFT code's match a calculation with all the electrons."}, "notes": ["Sites are numbered by element in the order of the structure's list, and are given only where an element's atoms differ by 0.05 e or more.", "A Bader charge is not an oxidation state: in a salt it's usually smaller, and in an alloy it also counts how the atoms share the space.", "Our own script averages the atoms' charges, and gives any maximum of the density on a bond between two like atoms of a non-metal or metalloid to those atoms.", "Electrons between the atoms, as in an electride, count as an atom's unless the density has a maximum there."], "values": {"mean_charges_e": {"Ti": 1.3, "Si": -1.53, "P": -1.73}, "charges_of_unlike_sites_e": {"Ti1": 1.21, "Ti2": 1.33}, "mean_basin_volumes_Å3": {"Ti": 10.4, "Si": 19.6, "P": 21.8}}, "structure": {"cell": {"a": 12.469, "b": 6.605, "c": 6.531}, "sites": [["Ti", "4a", 0, 0, 0], ["Ti", "16g", 0.1393, 0.165, 0.3359], ["Si", "8f", 0, 0.1291, 0.6277], ["P", "8d", 0.201, 0, 0]], "relaxed_in": "r²SCAN", "starting_structure": "a guess, made by putting other elements into another crystal's structure, and relaxing or resizing it with learned potentials"}, "ground_state": {"method": "r²SCAN", "program": "our DFT code", "energy_above_hull_meV_per_atom": 0, "magnetic_order": "none"}, "run_times": {"this_property": ["Our DFT code, r²SCAN single point with Bader charges (18 atoms, 320 k-points): 20 s on 16 vCPUs (AMD EPYC)."]}}